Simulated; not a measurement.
{"material": "Fm-3m TiC(100) on I-42m Ag₂BaGeS₄(001)", "family": "metals on semiconductors and insulators", "design": {"substrate": "Ag2BaGeS4", "film": "TiC", "fit": 1}, "method": "One abrupt interface between two stoichiometric slabs in vacuum, at 0 K, with the film strained to the substrate. Indices are on the axes of each space group's standard setting. Each crystal was relaxed beforehand in r²SCAN+rVV10 in VASP. The learned potential PET-MAD ranked its faces and endings, and with D3 chose the arrangement, and but for magnetic metals and some other magnets set the film's thinning and inner displacements and each slab's far face, which DFT holds as they are. r²SCAN+rVV10 in our DFT code (PAW, 480 eV, dipole correction) relaxed up to 6 Å on each side of the interface, and the same atoms of each slab alone, for up to three pairs of endings. The values are those of the pair with the highest work of separation less the cost of its two cuts, which is the potential's less what the bare slabs gain in DFT. Band edges are those of the unstrained bulk crystals in HSE06, plus any spin–orbit shift from r²SCAN in VASP, lined up by the atoms' potentials in each slab's middle, and followed to the interface along any field there.", "check_against_measurements": {"summary": "The barriers were compared with published measurements on 249 pairs, whatever face was measured and with a pair's two barriers related by its measured gap, and were 0.45 eV off for electrons and 0.53 for holes (root mean square), with the largest misses on wide gaps. Their differences between two substrates under one metal beat predicting none, though for electrons only narrowly without the gaps of over 5 eV, but those between two metals on one substrate didn't: they were 0.44 eV off against 0.38, though 70% of those measured at 0.2 eV or more had the right sign. The works were compared with those of 62 pairs, mostly from liquid drops on ceramics or glass and then raised by 28% (the median by which the solid metals' calculated surface energies exceed their liquids' measured surface tensions), and were 0.76 J/m² too high on average, most of all on nitrides, SiC and diamond, and their differences were worse than predicting none (1.04 against 0.54 J/m²). The dipole is unchecked. Where two metals' barriers were calculated to differ by 0.65 eV or more, the measured difference was typically a third of that, so a ranking of metals is the calculation's, and may not hold in real contacts. The 25 electron barriers that were calculated at 0.6 eV or less, with 1.5 eV or more for holes, were 0.5 eV too low on average. About a fifth of the library was added after this comparison: most of its magnets, ordered alloys and semimetals, every crystal of over 24 atoms, and those with Pr, Nd or a noble gas. Eleven electron barriers with those metals, seven of them Cr's, were then 0.77 eV off, or 0.43 without Cr on BN, which was 2.2 eV too low. Three more were stopped unfinished.", "properties": {"electron barrier": {"bar": "missed, with an error in a change of substrate of 0.63 eV, against a bar of 0.40 and 1.31 for predicting no change", "least_change_taken_as_resolved": "0.65 eV"}, "hole barrier": {"bar": "missed, with an error in a change of substrate of 0.80 eV, against a bar of 0.40 and 1.71 for predicting no change", "least_change_taken_as_resolved": "0.8 eV"}}, "failed": {"a barrier's change between two metals on one substrate": "an error of 0.44 eV, against a bar of 0.40 and 0.38 for predicting no change", "work of separation": "an error in a change of 1.04 J/m², against a bar of 0.45 and 0.54 for predicting no change"}}, "warnings": ["Nothing tests how far the two crystals would react in time, or whether this interface could be grown. Other faces, endings or oxygen contents can give very different values."], "caution": "Some of these results are doubtful; see the notes after them.", "substrate": {"formula": "Ag2BaGeS4", "space_group": "I-42m", "lattice_lengths_A": [6.813, 6.813, 8.001], "face": "(001)", "cells_in_the_ending": 1, "outer_planes_before_relaxing": "Ag, S₂ at 0.7 Å, BaGe at 2.0 Å (the cut goes through a plane of Ag₂, and leaves it partly filled, with Ag)", "on_the_relaxed_bare_face": "each element's outermost atom lies at a depth of 0.0 Å for S, 0.1 Å for Ag, 1.2 Å for Ge and 1.4 Å for Ba", "hse06_gap_eV": 1.63, "r2scan_rvv10_gap_without_spin_orbit_coupling_eV": 0.98, "spin_orbit_coupling_included": true, "bare_ionisation_energy_eV": 5.37, "bare_electron_affinity_eV": 3.75}, "film": {"formula": "TiC", "space_group": "Fm-3m", "lattice_lengths_A": [4.326, 4.326, 4.326], "face": "(100)", "cells_in_the_ending": 1, "outer_planes_before_relaxing": "TiC, TiC at 2.2 Å", "on_the_relaxed_bare_face": "each element's outermost atom lies at a depth of 0.0 Å for C and 0.1 Å for Ti", "note": "The lattice lengths are the unstrained crystal's, and the bare levels the strained film's.", "bare_work_function_eV": 4.64}, "fit": "5 cells of TiC(100) on 1 of Ag₂BaGeS₄(001), with [031] along [010], in 46.4 Å² and 108 atoms; the film is strained by −0.4% and −0.4% in the plane and +0.4% along its normal", "values": {"electron_barrier_eV": 1.08, "hole_barrier_eV": 0.55, "work_of_separation_J_per_m2": 0.7, "shortest_distance_across_A": 2.29, "interface_dipole_eV": -0.19}, "standard_errors": {}, "definitions": {"electron_barrier_eV": "The substrate's conduction edge less the Fermi level.", "hole_barrier_eV": "The Fermi level less the substrate's valence edge.", "work_of_separation_J_per_m2": "The energy to part the interface into two relaxed slabs, with the film still strained.", "shortest_distance_across_A": "The shortest distance between an atom of the substrate and one of the film.", "interface_dipole_eV": "How far joining raises the film's levels against the substrate's, from where a common vacuum level puts them."}, "search": ["the learned potential PET-MAD, with D3's dispersion, relaxed 32 placings, and has a work of separation of 0.83 J/m² for this one", "Ag₂BaGeS₄ ends, before relaxing and in one cell of its face, in Ag, S₂ at 0.7 Å, BaGe at 2.0 Å (the cut goes through a plane of Ag₂, and leaves it partly filled, with Ag)", "TiC ends, before relaxing and in one cell of its face, in TiC, TiC at 2.2 Å"], "other_endings": [], "bonding": "shortest distance across 2.29 Å (C–Ag, the film's atom first); contacts within 1.17 times their covalent radii and 0.7 Å of both atoms' shortest: C–Ag 2.2 per nm² at 2.29 Å, Ti–S 4.3 per nm² at 2.72 Å", "structure": {"cell_A": [[6.813, 0.0, 0.0], [0.0, 6.813, 0.0], [0.0, 0.0, 50.4]], "symbols": "Ag S S Ba Ge S S Ag Ag S S Ba Ge S S Ag Ag S S Ba Ge S S Ag Ag S S Ba Ge S S Ag Ag S S Ba Ge S S Ag Ag S S Ba Ge S S Ag Ti C Ti C Ti C Ti C Ti C Ti C Ti C Ti C Ti C Ti C Ti C Ti C Ti C Ti C Ti C Ti C Ti C Ti C Ti C Ti C Ti C Ti C Ti C Ti C Ti C Ti C Ti C Ti C Ti C Ti C", "substrate_atoms": 48, "positions_from_the_learned_potential_A": [[6.8, 3.42, 7.31], [5.54, 5.43, 7.21], [1.26, 1.41, 7.23], [3.41, 3.41, 8.65], [6.81, 0.01, 8.39], [5.5, 1.25, 9.72], [1.31, 5.57, 9.71], [3.4, 0.0, 10.52], [6.81, 3.41, 10.41], [2.09, 2.12, 11.3], [4.72, 4.7, 11.3], [0.0, 0.0, 12.53], [3.41, 3.41, 12.53], [2.11, 4.7, 13.78], [4.7, 2.11, 13.78], [0.0, 3.41, 14.53], [3.41, 0.0, 14.53], [5.52, 5.52, 15.28], [1.29, 1.29, 15.28], [3.41, 3.41, 16.53], [0.0, 0.0, 16.53], [5.52, 1.29, 17.78], [1.29, 5.52, 17.78], [3.41, 0.0, 18.53], [0.0, 3.41, 18.53], [2.11, 2.11, 19.28], [4.7, 4.7, 19.28], [0.0, 0.0, 20.53], [3.41, 3.41, 20.53], [2.11, 4.7, 21.78], [4.7, 2.11, 21.78], [0.0, 3.41, 22.53], [3.41, 0.0, 22.53], [5.52, 5.52, 23.28], [1.29, 1.29, 23.28], [3.41, 3.41, 24.53], [0.0, 0.0, 24.53], [5.51, 1.28, 25.78], [1.3, 5.53, 25.78], [3.41, 6.81, 26.72], [6.81, 3.41, 26.44], [2.08, 2.12, 27.28], [4.73, 4.68, 27.29], [0.0, 0.0, 28.48], [3.4, 3.4, 28.54], [2.11, 4.74, 29.71], [4.68, 2.05, 29.71], [3.39, 6.81, 30.2], [0.68, 5.44, 43.08], [1.36, 0.67, 43.19], [1.36, 0.67, 40.99], [0.68, 5.44, 41.01], [0.68, 5.44, 38.84], [1.36, 0.67, 38.85], [1.36, 0.68, 36.68], [0.68, 5.44, 36.68], [0.69, 5.43, 34.54], [1.36, 0.67, 34.53], [1.33, 0.69, 32.49], [0.65, 5.46, 32.35], [2.04, 2.72, 43.08], [2.72, 4.76, 43.19], [2.72, 4.76, 40.99], [2.04, 2.72, 41.01], [2.04, 2.72, 38.84], [2.72, 4.76, 38.85], [2.72, 4.76, 36.68], [2.04, 2.72, 36.68], [2.06, 2.73, 34.52], [2.72, 4.76, 34.5], [2.71, 4.75, 32.33], [2.04, 2.7, 32.35], [4.77, 4.08, 43.08], [5.45, 6.12, 43.19], [5.45, 6.12, 40.99], [4.77, 4.08, 41.01], [4.77, 4.08, 38.84], [5.45, 6.12, 38.85], [5.45, 6.12, 36.68], [4.77, 4.08, 36.68], [4.75, 4.07, 34.52], [5.45, 6.12, 34.53], [5.47, 6.11, 32.49], [4.76, 4.1, 32.35], [6.13, 1.35, 43.08], [6.81, 3.4, 43.19], [6.81, 3.4, 40.99], [6.13, 1.35, 41.01], [6.13, 1.36, 38.84], [6.81, 3.4, 38.85], [6.81, 3.4, 36.68], [6.13, 1.36, 36.68], [6.12, 1.37, 34.54], [6.81, 3.4, 34.51], [6.81, 3.4, 32.43], [6.15, 1.34, 32.35], [3.4, 6.8, 43.08], [4.09, 2.04, 43.19], [4.09, 2.04, 40.99], [3.4, 6.8, 41.01], [3.4, 6.81, 38.84], [4.09, 2.03, 38.85], [4.08, 2.04, 36.68], [3.4, 6.8, 36.68], [3.4, 6.81, 34.53], [4.09, 2.04, 34.5], [4.09, 2.05, 32.33], [3.4, 6.8, 32.38]], "relaxed_positions_A": [[6.8, 3.42, 7.31], [5.54, 5.43, 7.21], [1.26, 1.41, 7.23], [3.41, 3.41, 8.65], [6.81, 0.01, 8.39], [5.5, 1.25, 9.72], [1.31, 5.57, 9.71], [3.4, 0.0, 10.52], [6.81, 3.41, 10.41], [2.09, 2.12, 11.3], [4.72, 4.7, 11.3], [0.0, 0.0, 12.53], [3.41, 3.41, 12.53], [2.11, 4.7, 13.78], [4.7, 2.11, 13.78], [0.0, 3.41, 14.53], [3.41, 0.0, 14.53], [5.52, 5.52, 15.28], [1.29, 1.29, 15.28], [3.41, 3.41, 16.53], [0.0, 0.0, 16.53], [5.52, 1.29, 17.78], [1.29, 5.52, 17.78], [3.41, 0.0, 18.53], [0.0, 3.41, 18.53], [2.11, 2.11, 19.28], [4.7, 4.7, 19.28], [0.0, 0.0, 20.53], [3.41, 3.41, 20.53], [2.11, 4.7, 21.78], [4.7, 2.11, 21.78], [0.0, 3.41, 22.53], [3.41, 0.0, 22.53], [5.52, 5.52, 23.28], [1.29, 1.29, 23.28], [3.41, 3.41, 24.53], [0.0, 0.0, 24.53], [5.51, 1.28, 25.78], [1.3, 5.53, 25.78], [3.41, 6.81, 26.8], [6.81, 3.41, 26.36], [2.09, 2.12, 27.26], [4.72, 4.68, 27.26], [-0.0, -0.0, 28.47], [3.4, 3.4, 28.52], [2.09, 4.73, 29.71], [4.71, 2.07, 29.71], [3.4, 6.8, 30.07], [0.68, 5.44, 43.1], [1.36, 0.67, 43.21], [1.36, 0.67, 41.01], [0.68, 5.44, 41.03], [0.68, 5.44, 38.86], [1.36, 0.67, 38.87], [1.36, 0.67, 36.71], [0.68, 5.44, 36.69], [0.69, 5.43, 34.57], [1.36, 0.67, 34.53], [1.34, 0.68, 32.49], [0.65, 5.45, 32.35], [2.04, 2.71, 43.1], [2.72, 4.76, 43.21], [2.72, 4.76, 41.01], [2.04, 2.71, 41.03], [2.04, 2.72, 38.86], [2.72, 4.76, 38.87], [2.72, 4.76, 36.7], [2.04, 2.71, 36.69], [2.05, 2.72, 34.55], [2.72, 4.76, 34.52], [2.72, 4.76, 32.36], [2.03, 2.7, 32.35], [4.76, 4.08, 43.1], [5.45, 6.12, 43.21], [5.45, 6.12, 41.01], [4.76, 4.08, 41.03], [4.76, 4.08, 38.86], [5.45, 6.12, 38.87], [5.45, 6.12, 36.71], [4.76, 4.08, 36.69], [4.75, 4.07, 34.55], [5.44, 6.12, 34.53], [5.46, 6.11, 32.49], [4.77, 4.1, 32.35], [6.13, 1.35, 43.1], [6.81, 3.4, 43.21], [6.81, 3.4, 41.01], [6.13, 1.35, 41.03], [6.13, 1.35, 38.86], [6.81, 3.4, 38.87], [6.81, 3.4, 36.71], [6.13, 1.35, 36.69], [6.12, 1.36, 34.57], [6.81, 3.4, 34.52], [6.81, 3.4, 32.45], [6.15, 1.34, 32.35], [3.4, 6.8, 43.1], [4.08, 2.03, 43.21], [4.08, 2.03, 41.01], [3.4, 6.8, 41.03], [3.4, 6.8, 38.86], [4.09, 2.03, 38.87], [4.08, 2.03, 36.7], [3.4, 6.8, 36.69], [3.4, 6.8, 34.56], [4.09, 2.04, 34.52], [4.09, 2.04, 32.36], [3.4, 6.8, 32.36]], "largest_force_eV_per_A": 0.039}, "notes_on_the_results": {"known_limit": "Against measurements of liquid metals on crystals with a gap, this method's works of separation did worse than predicting no change. They are those of ideal, clean faces, and can be many times the measured ones, above all on diamond, SiC and nitrides. Our DFT code often warns that a k-mesh, which is shifted off Γ, lacks the crystal's symmetry. For 107 bulk crystals with that warning, the HSE06 gaps were within 0.1 eV of VASP's. Its effect on the slabs is untested. ", "warnings": ["Ag₂BaGeS₄'s bare levels, and so the dipole, are those of its partly filled plane, and may be far from a real surface's. So may the line-up, where the crystals hardly bond."]}, "run_times": ["structure search with the learned potential PET-MAD and D3 (108 atoms): 138 s on 16 vCPUs (AMD EPYC).", "r²SCAN+rVV10 potentials and edges of a bulk crystal in our DFT code (8 atoms): 5 s on 16 vCPUs (AMD EPYC).", "HSE06 band edges of a bulk crystal in our DFT code (8 atoms): 12 s on 16 vCPUs (AMD EPYC).", "r²SCAN+rVV10 relaxation of a slab in our DFT code, 3 runs (48 to 108 atoms): 134 to 423 s each on 16 vCPUs (AMD EPYC, Intel Xeon).", "r²SCAN+rVV10 single point of a slab in our DFT code, 3 runs (48 to 108 atoms): 67 to 481 s each on 16 vCPUs (AMD EPYC)."]}